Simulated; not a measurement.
{"film": "amorphous In–Ga–Zn oxide (In:Ga:Zn = 1:2:1)", "defect": "an added O₂ molecule", "series": "O₂ molecules in amorphous In–Ga–Zn oxide (In:Ga:Zn = 1:2:1), from site to site", "method": "Plane-wave PAW DFT in our DFT code, at the one k-point (¼, ¼, ¼) and at the film's own fixed lattice. r²SCAN found the structures, with the middle of a smooth cutoff at 330 eV in the searches and then at 540 eV. HSE06, DD-PBE0 and HISS are single points at those structures, at 510 eV. DD-PBE0 has 1/ε∞ = 0.287 of exact exchange, by the film's calculated ε∞, and HISS is a double range-separated hybrid. An even number of electrons was relaxed without spin, and then tested for a lower magnetic state in r²SCAN, but not in the hybrids. \"HSE06, relaxed\" is no single point, but has each structure converged again in HSE06. At each charge DFT relaxed starting structures about the site. Where a first round of those gave a form of the wanted sort, with an even number of electrons, a learned potential proposed more. The lowest form of that sort was taken, which needn't be the lowest in the cell. Where hops were searched, it then settled, step by step, into any lower minimum that it reaches with its charge kept, either over less than 0.2 eV or, if that minimum is no hop away, by a way no higher than its lowest hop. The film wasn't annealed about it. The two added O stay bonded: as a molecule at 0, a superoxide at −1 and a peroxide at −2. Unlike other even forms, the molecule was relaxed with spin, as a triplet, and has to keep at least 1.4 of its spin of 2 on its own atoms. Two separate added O may lie lower, and so may the charge −4, as two oxide ions. The first starts lay within about 3.5 Å of the chosen O, and were followed wherever they relaxed to. No dispersion correction was added, which would lower a molecule's energy in the film. Its turning and rattling are treated as harmonic vibrations, which is crude in a wide void. A hop moves the defect by over 1.5 Å, or changes which anions are bonded to each other. It keeps its charge all the way, and in r²SCAN has a barrier back of at least 0.15 eV. Ways on which the charge leaves for a band weren't aimed at, and don't count. A hop may only cross the void that it's in, and leaving that can take several times as much, so the lowest doesn't show how mobile it is. It starts beside its cell's widest void, so the barriers to leaving that are probably higher than those between narrower places. Only the triplet's moves to other voids were aimed at, and at most sites only to those in which the molecule has at least 1.6 of its spin. That shuts out narrow voids, and any where it shares its spin with the film's O. A way counts if it keeps 1.4 at every minimum, though it may have less at a saddle. Splitting, or bonding to the film's O as a singlet, may be easier. A hop's barrier is r²SCAN's highest saddle over the start, with no zero-point energy or correction for images. Where it has several, those within 0.1 eV of that one were tested too, and some lower ones, as where its prefactor is large. Its rate adds the waiting time over any of them that lengthens the wait by a quarter or more in some method. An untested one may still be the slowest. A rate is along that one way, and counts no time in any minimum but the start. A hop's end may fall further. A single hop may be undone, so these aren't the activation energies of diffusion. Climbing-image nudged elastic bands (NEBs) ran towards the likeliest neighbouring minima. A saddle was sought at each hump, and any that converged was relaxed down both sides, until saddles, or NEBs with no hump, joined the two ends, or a few rounds had run. The lowest hops found are given, with each sort of end in turn. Rates are from harmonic transition-state theory with quantum modes and no thermal expansion, times Skodje and Truhlar's tunnelling factor for a parabolic barrier. A prefactor is one saddle's rate divided by exp(−barrier/kT), so it includes the zero-point energy, which the barrier leaves out. Every method's rate has r²SCAN's prefactor, in which any other mode within 15 cm⁻¹ of zero counts as 15. The modes are the whole cell's, at the lower cutoff. Structures and charges are r²SCAN's. A way that was still unjoined after a few rounds of NEBs was dropped, unless those put it under every joined hop, in which case more were run. In, Ga and Zn count as bonded to O, F or N within 2.65, 2.35 and 2.5 Å, and to Cl within 0.35 more. Two anions are bonded within 2.1 Å, or 2.3 with Cl. A metal's count of O leaves out an added O₂. Its bond to O is broken or made if it passes that length by 0.15 Å on both sides.", "film's_making": "The film is modelled by 8 cubic, periodic and stoichiometric cells of 171 atoms, with no surface and no hydrogen of their own. A learned potential cooled each from a melt, at 10 K/ps from 1,900 to 700 K, at no pressure. r²SCAN relaxed the cells to zero pressure, though a cube keeps a shear stress of about 1 GPa, and aged them: it put a vacancy (neutral, and +2) or a proton at each O, or a hydride beside each metal atom, relaxed, undid that and relaxed again, and kept any form that was over 0.04 eV lower with no O–O or metal–metal bond. A wider search can still find lower ones. A sputtered or ALD film isn't made so, and its structure may differ.", "known_errors": "At 14 sites of seven such defects in two compositions, r²SCAN's search was repeated with about twice the starts and paths. Two, of F and Cl in an O's place, found lower starts and hadn't ended. Of the others' 14 lowest barriers, eight stayed within 0.05 eV, and six fell, by 3 to 23%, so a lower hop is often missed. Converged again in cells four times as large, in r²SCAN at the lower cutoff, 13 barriers moved by 0.06 eV (root mean square; 4% of their mean), and one of them by about 20%. Another, which moves 26 atoms, didn't converge there. At the same structures, 94 r²SCAN barriers, none of them O₂'s, differed in VASP by 0.05 eV (root mean square; 4% of their mean), and the oxide ion's by 9%. Against the RPA at the same structures, 131 barriers of F, Cl, N₂ and the oxide ion differed by 8% in r²SCAN, 4% in HSE06, 5% in DD-PBE0 and 14% in HISS (root mean squares, over their mean of 1.3 eV). These defects' prefactors weren't tested, and nor was the harmonic approximation.", "lab_check": "We know of no measured barrier or rate that is surely this defect's, so these values are unchecked.", "cell": {"atoms": "In18 Ga36 Zn18 O99", "side_Å": 12.93, "film's_density_g/cm³": 5.66}, "site": "cell 8, site 106, an O that was chosen beside its cell's widest void", "charges": [{"charge": "0", "start": {"it_is": "a triplet O₂ molecule", "bonds": ["O–O at 1.206 Å"], "its_anions": [{"atom": "O", "its_metals_(and_how_many_O_each_has)": "none", "Bader_charge_e": 0.02, "spin": 0.99}, {"atom": "O", "its_metals_(and_how_many_O_each_has)": "none", "Bader_charge_e": -0.08, "spin": 0.9}]}, "other_charges'_lowest_forms,_with_electrons_at_the_conduction_edge": {"−1": {"away_Å": 0.9, "over_this_start,_with_that_move_but_no_barrier_eV": {"r²SCAN": -0.34, "HSE06": -0.57, "DD-PBE0": -1.01, "HISS": -0.97, "HSE06, relaxed": -0.59}}, "−2": {"away_Å": 5.6, "over_this_start,_with_that_move_but_no_barrier_eV": {"r²SCAN": -0.42, "HSE06": -0.78, "DD-PBE0": -1.7, "HISS": -1.73, "HSE06, relaxed": -0.84}}}, "search": "12 relaxations at neighbouring places, 4 NEBs and 4 saddles, some of which may be the same", "hops": [{"hop": "O₂ moves to another place", "its_move_Å": 5.95, "saddles_on_the_way": 1, "film's_change": {"furthest_move": "O by 6.23 Å", "move_over_0.5_Å": "2 O"}, "saddle": {"its_unstable_mode_moves_most": "O", "bonds": ["O–O at 1.223 Å"], "its_anions": [{"atom": "O", "its_metals_(and_how_many_O_each_has)": "Zn at 2.29 Å (3 O)", "Bader_charge_e": -0.07, "spin": 0.9}, {"atom": "O", "its_metals_(and_how_many_O_each_has)": "none", "Bader_charge_e": -0.12, "spin": 0.82}], "moving_O's_metals": "Zn at 2.29 Å (3 O)", "atoms_within_3.5_Å_of_the_moving_O_xyz": "O 0.00 0.00 0.00; O 0.29 1.14 0.35; Zn -1.07 1.02 -1.75; O -0.04 -1.52 1.90; O 0.75 0.97 -2.19; O -2.17 -1.40 -0.54; O 2.56 -0.66 0.57; Ga -1.31 -2.35 0.85; O -2.30 1.74 -0.61; Ga 2.22 1.02 1.74; O -2.50 0.27 1.81; O 0.62 1.60 2.68; In -0.81 0.13 3.11; Ga 2.49 1.20 -1.76; O -1.63 -0.26 -2.98; O 2.78 1.96 -0.12; Ga -3.40 0.27 0.08"}, "end": {"it_is": "a triplet O₂ molecule", "bonds": ["O–O at 1.214 Å"], "its_anions": [{"atom": "O", "its_metals_(and_how_many_O_each_has)": "none", "Bader_charge_e": -0.03, "spin": 0.96}, {"atom": "O", "its_metals_(and_how_many_O_each_has)": "none", "Bader_charge_e": -0.12, "spin": 0.84}]}, "end_over_the_start_eV": {"r²SCAN": 0.95, "HSE06": 1.02, "DD-PBE0": 0.99, "HISS": 0.96, "HSE06, relaxed": 1.0}, "barrier_eV": {"r²SCAN": 3.15, "HSE06": 3.4, "DD-PBE0": 3.41, "HISS": 3.51, "HSE06, relaxed": 3.38}, "barrier's_range_across_methods": {"eV": 0.37, "percent_of_their_mean": 11}, "notes": ["It has no rates, as the start or the saddle has another imaginary mode, or the saddle none."]}], "notes": ["In r²SCAN, HSE06, DD-PBE0, HISS and relaxed HSE06, another charge's lowest form lies under the top of every hop that was found, so it may sooner change its charge in a film that has free electrons. Doing so in place may take more."]}], "note_on_the_runs": "A run of rough relaxations has up to four, with the time of all and the steps of the longest.", "run_times": ["rough r²SCAN relaxations of a search, in our DFT code, 3 runs (173 atoms): 775 to 2,118 s each on 8 vCPUs (AMD EPYC, Intel Xeon).", "rough r²SCAN bands, with their saddles and descents, in our DFT code, 4 runs (173 atoms): 518 to 11,427 s each on 8 vCPUs (AMD EPYC, Intel Xeon).", "r²SCAN saddle search and single point, in our DFT code (173 atoms): 1,764 s on 16 vCPUs (Intel Xeon).", "single points in HSE06, DD-PBE0, HISS, with the search for lower states, in our DFT code, 2 runs (173 atoms): 258 to 264 s each on one H100.", "HSE06 saddle search and single point, in our DFT code (173 atoms): 119 s on one H100.", "r²SCAN relaxation and single point, in our DFT code (173 atoms): 1,130 s on 16 vCPUs (Intel Xeon).", "HSE06 relaxation and single point, in our DFT code (173 atoms): 84 s on one H100.", "the whole cell's rough r²SCAN force constants, by finite differences, in our DFT code, 2 runs (173 atoms): 321 to 378 s each on one H100."]}